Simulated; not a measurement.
{"formula": "Sr3Gd4O9", "space_group": "R3", "property": "phonon spectrum", "method": {"name": "harmonic phonons by finite displacements in r²SCAN", "program": "The DFT code for the forces and phonopy 4.13 for the interpolation, with our own scripts for the force constants and sums", "known_error": "In our tests of r²SCAN on magnetic insulators, mostly with a U, the highest optical frequency at Γ, without any longitudinal shift, was typically 1% from the measured one and at worst 35% (17 crystals), and the entropy, which lacks the spins' part, up to 22% too low (4)."}, "notes": ["The force constants are from frozen waves at 4 distinct wavevectors, on a superlattice that is at least 12 Å across.", "The LO–TO splitting is from Born charges and ε∞ found by perturbation theory with PBEsol, on the crystal as relaxed in PBEsol, so the longitudinal modes and the highest frequency are less sure than the rest.", "The sums over the modes are given whether or not the crystal survives to each temperature, and leave out anharmonicity, thermal expansion and the spins' part.", "The forces are those of its calculated ferrimagnetic order at 0 K.", "An instability between the calculated wavevectors could be missed, as could a weak one to a uniform strain.", "The Debye temperature is that of a Debye spectrum with the same mean frequency, and can lie far from the usual one, which rests on the sound waves.", "The dispersion's lines are in the reciprocal axes of the conventional cell, and run from Γ up to the wave that doubles the primitive cell. A point with * is interpolated, which is least sure for the lowest branches, and can make a real mode imaginary. At ζ = 0 the longitudinal modes have their shift for that direction.", "Wavevectors q are in the reciprocal axes of the conventional cell.", "The remaining notes are on the crystal's structure and ground state.", "The gap in r²SCAN is typically 20 to 30% too narrow, by our tests.", "r²SCAN can choose the wrong magnetic order, or give one to a crystal that really has none."], "caution": "The crystal's structure or ground state is in some doubt; see the notes after the results.", "values": {"has_imaginary_modes": false, "highest_frequency_cm-1": 640, "optical_frequencies_at_gamma_cm-1": [73, 81, 81, 88, 88, 103, 123, 123, 129, 134, 143, 143, 165, 165, 175, 175, 183, 193, 193, 194, 200, 200, 215, 233, 243, 243, 277, 309, 309, 310, 334, 334, 352, 352, 369, 397, 400, 400, 447, 447, 462, 462, 503, 585, 640], "frequencies_at_zone_boundary_cm-1": {"q = (0, 0, 3/2)": [37, 37, 51, 51, 71, 94, 104, 110, 110, 115, 120, 120, 126, 142, 142, 157, 163, 163, 178, 178, 192, 192, 198, 198, 219, 244, 244, 251, 267, 312, 315, 315, 323, 323, 326, 356, 356, 381, 403, 403, 435, 437, 437, 468, 468, 574, 615, 633], "q = (1/2, 0, 1/2)": [53, 60, 66, 78, 83, 84, 92, 99, 102, 109, 115, 118, 125, 133, 138, 147, 149, 154, 162, 178, 185, 197, 200, 212, 220, 236, 246, 265, 271, 278, 294, 300, 315, 327, 328, 336, 372, 392, 410, 421, 429, 435, 440, 469, 532, 560, 600, 611], "q = (0, 1/2, 1)": [56, 60, 72, 75, 75, 89, 92, 97, 104, 112, 113, 114, 124, 133, 141, 149, 151, 156, 162, 177, 186, 201, 206, 213, 217, 226, 243, 251, 272, 285, 298, 302, 312, 322, 325, 338, 367, 396, 415, 420, 426, 440, 453, 462, 527, 556, 593, 617]}, "dispersion_cm-1": {"(ζ, 0, 0)": {"ζ = 0": [0, 0, 0, 73, 81, 83, 88, 89, 103, 123, 124, 129, 134, 143, 154, 165, 167, 175, 182, 183, 193, 193, 194, 200, 205, 215, 233, 243, 250, 277, 309, 310, 332, 334, 347, 352, 368, 369, 397, 400, 436, 447, 462, 462, 503, 559, 585, 640], "ζ = 3/4*": [46, 58, 70, 73, 80, 92, 93, 96, 104, 112, 116, 125, 130, 133, 141, 145, 155, 157, 173, 178, 191, 196, 199, 209, 225, 238, 245, 258, 265, 272, 300, 308, 313, 325, 338, 347, 369, 389, 401, 418, 423, 438, 453, 469, 500, 566, 601, 624], "ζ = 3/2": [56, 60, 72, 75, 75, 89, 92, 97, 104, 112, 113, 114, 124, 133, 141, 149, 151, 156, 162, 177, 186, 201, 206, 213, 217, 226, 243, 251, 272, 285, 298, 302, 312, 322, 325, 338, 367, 396, 415, 420, 426, 440, 453, 462, 527, 556, 593, 617]}, "(ζ, ζ, 0)": {"ζ = 0": [0, 0, 0, 73, 81, 83, 88, 89, 103, 123, 124, 129, 134, 143, 154, 165, 167, 175, 182, 183, 193, 193, 194, 200, 205, 215, 233, 243, 250, 277, 309, 310, 332, 334, 347, 352, 368, 369, 397, 400, 436, 447, 462, 462, 503, 559, 585, 640], "ζ = 1/3*": [60, 66, 73, 75, 78, 84, 87, 91, 94, 99, 114, 118, 127, 131, 142, 149, 160, 167, 171, 174, 183, 190, 196, 217, 225, 234, 246, 249, 278, 287, 291, 295, 311, 322, 330, 338, 356, 395, 417, 423, 431, 441, 446, 456, 537, 557, 602, 608], "ζ = 1/2": [56, 60, 72, 75, 75, 89, 92, 97, 104, 112, 113, 114, 124, 133, 141, 149, 151, 156, 162, 177, 186, 201, 206, 213, 217, 226, 243, 251, 272, 285, 298, 302, 312, 322, 325, 338, 367, 396, 415, 420, 426, 440, 453, 462, 527, 556, 593, 617]}, "(0, 0, ζ)": {"ζ = 0": [0, 0, 0, 79, 81, 81, 88, 88, 104, 123, 123, 130, 136, 143, 143, 165, 165, 175, 175, 185, 193, 193, 197, 200, 200, 233, 243, 243, 277, 309, 309, 310, 334, 334, 347, 352, 352, 371, 400, 400, 429, 447, 447, 462, 462, 574, 598, 640], "ζ = 3/4*": [22, 23, 55, 63, 66, 76, 101, 102, 104, 117, 123, 125, 142, 143, 145, 159, 163, 165, 176, 177, 193, 193, 196, 201, 212, 240, 242, 244, 276, 308, 310, 313, 327, 331, 337, 354, 354, 377, 400, 404, 432, 440, 443, 465, 466, 574, 606, 638], "ζ = 3/2": [37, 37, 51, 51, 71, 94, 104, 110, 110, 115, 120, 120, 126, 142, 142, 157, 163, 163, 178, 178, 192, 192, 198, 198, 219, 244, 244, 251, 267, 312, 315, 315, 323, 323, 326, 356, 356, 381, 403, 403, 435, 437, 437, 468, 468, 574, 615, 633]}}, "density_of_states": {"bin_width_cm-1": 40, "percent_of_modes": [1, 9, 14, 13, 10, 8, 8, 7, 7, 4, 7, 6, 1, 2, 3, 3, 0]}, "mean_frequency_cm-1": 253, "mean_frequency_by_element_cm-1": {"Sr": 131, "Gd": 143, "O": 342}, "debye_temperature_of_the_mean_frequency_K": 485, "widest_gap_cm-1": 19, "branch_groups": [{"branches": 45, "range_cm-1": [0, 537], "kinetic_energy_percent": {"O": 54, "Gd": 27, "Sr": 20}}, {"branches": 1, "range_cm-1": [556, 575], "kinetic_energy_percent": {"O": 97}}, {"branches": 2, "range_cm-1": [583, 640], "kinetic_energy_percent": {"O": 97}}], "zero_point_energy_meV_per_atom": 47.0, "vibrational_free_energy_meV_per_atom": {"50 K": 47, "100 K": 44, "200 K": 30, "298 K": 6, "600 K": -106, "1000 K": -312}, "vibrational_entropy_J_per_K_mol_atoms": {"50 K": 2.6, "100 K": 8.3, "200 K": 18.9, "298 K": 26.9, "600 K": 43.0, "1000 K": 55.4}, "isochoric_heat_capacity_J_per_K_mol_atoms": {"50 K": 5.2, "100 K": 11.7, "200 K": 18.6, "298 K": 21.5, "600 K": 24.0, "1000 K": 24.6}, "isochoric_specific_heat_at_298_K_J_per_g_K": 0.332, "mean_on_site_force_constant_N_per_m": {"Sr": 110, "Gd": 244, "O": 128}, "rms_displacement_along_one_axis_at_298_K_Å": {"Sr": 0.095, "Gd": 0.072, "O": 0.102}, "rms_displacement_along_one_axis_at_0_K_Å": {"Sr": 0.042, "Gd": 0.031, "O": 0.063}, "rms_displacement_by_axis_at_298_K_Å": {"Sr": {"c": 0.105, "perpendicular to c": 0.089}, "Gd": {"c": 0.072, "perpendicular to c": 0.072}, "O": {"c": 0.107, "perpendicular to c": 0.1}}}, "structure": {"cell": {"a": 6.008, "c": 25.688}, "sites": [["Sr", "3a", 0, 0, 0], ["Sr", "3a", 0, 0, 0.1771], ["Sr", "3a", 0, 0, 0.5693], ["Gd", "3a", 0, 0, 0.3076], ["Gd", "3a", 0, 0, 0.4333], ["Gd", "3a", 0, 0, 0.7433], ["Gd", "3a", 0, 0, 0.8717], ["O", "9b", 0.0201, 0.6239, 0.0361], ["O", "9b", 0.0665, 0.3369, 0.9226], ["O", "9b", 0.0713, 0.732, 0.4825]], "relaxed_in": "r²SCAN", "starting_structure": "a guess, made by putting other elements into a known structure and scaling its cell"}, "ground_state": {"method": "r²SCAN", "program": "dft", "energy_above_hull_meV_per_atom": 75, "magnetic_order": "ferrimagnetic", "kind_of_order_is_decided_in_this_method": false}, "notes_on_the_results": {"notes": ["The optical frequencies at Γ are without the shift of the longitudinal modes, which takes none above the highest.", "The zone's boundary is listed only where a wave doubles the cell. The softest mode there has 52% of its kinetic energy on Gd, 31% on Sr and 17% on O, and moves the atoms mostly perpendicular to c.", "The remaining notes are on the crystal's structure and ground state.", "The magnetic order is undecided, since the lowest states are too close to rank with confidence. Its opposed Gd moments are equal, as in an antiferromagnet, and it counts as ferrimagnetic only because no symmetry relates their sites."]}, "run_times": {"this_property": ["r²SCAN single point, 33 runs (16 atoms, 32 k-points, spin-polarised): 35 to 59 s each on 4 vCPUs (AMD EPYC), summing to 26 min.", "r²SCAN single point, 112 runs (32 atoms, 16 k-points, spin-polarised): 25 to 46 s each on 16 vCPUs (AMD EPYC), summing to 66 min.", "PBEsol single point (16 atoms, 32 k-points, spin-polarised): 15 s on 4 vCPUs (AMD EPYC).", "PBEsol single point (16 atoms, 196 k-points, spin-polarised): 15 s on 16 vCPUs (AMD EPYC).", "PBEsol relaxation (16 atoms, 32 k-points, spin-polarised, 7 steps): 23 s on 4 vCPUs (AMD EPYC).", "PBEsol single point with band energies, 2 runs (16 atoms, 196 k-points, spin-polarised): 25 s (bands at 51 k-points) and 50 s (bands at 25 k-points) on 16 vCPUs.", "PBEsol DFPT permittivity and Born charges with their ground state (16 atoms, 81 k-points, 200-point k-mesh for the field's response in a reduced basis, spin-polarised): 5.1 min on 16 vCPUs (AMD EPYC).", "phonopy, phonon spectrum and thermal properties from given force constants (16 atoms): 15 s on 4 vCPUs (Intel Xeon).", "phonopy, phonon density of states from given force constants (16 atoms): 7 s on 4 vCPUs (Intel Xeon).", "phonopy, phonon dispersion from given force constants (16 atoms): 1 s on 4 vCPUs (Intel Xeon).", "Together these used 21 vCPU-hours."]}}